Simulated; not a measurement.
{"material": "Im-3m Cs(100) on I-42m Cu₂CdSiTe₄(001)", "family": "metals on semiconductors and insulators", "design": {"substrate": "Cu2CdSiTe4", "film": "Cs", "fit": 1}, "method": "One abrupt interface between two stoichiometric slabs in vacuum, at 0 K, with the film strained to the substrate. Indices are on the axes of each space group's standard setting. Each crystal was relaxed beforehand in r²SCAN+rVV10 in VASP. The learned potential PET-MAD ranked its faces and endings, and with D3 chose the arrangement, and but for magnetic metals and some other magnets set the film's thinning and inner displacements and each slab's far face, which DFT holds as they are. r²SCAN+rVV10 in our DFT code (PAW, 480 eV, dipole correction) relaxed up to 6 Å on each side of the interface, and the same atoms of each slab alone, for up to three pairs of endings. The values are those of the pair with the highest work of separation less the cost of its two cuts, which is the potential's less what the bare slabs gain in DFT. Band edges are those of the unstrained bulk crystals in HSE06, plus any spin–orbit shift from r²SCAN in VASP, lined up by the atoms' potentials in each slab's middle, and followed to the interface along any field there.", "check_against_measurements": {"summary": "The barriers were compared with published measurements on 249 pairs, whatever face was measured and with a pair's two barriers related by its measured gap, and were 0.45 eV off for electrons and 0.53 for holes (root mean square), with the largest misses on wide gaps. Their differences between two substrates under one metal beat predicting none, though for electrons only narrowly without the gaps of over 5 eV, but those between two metals on one substrate didn't: they were 0.44 eV off against 0.38, though 70% of those measured at 0.2 eV or more had the right sign. The works were compared with those of 62 pairs, mostly from liquid drops on ceramics or glass and then raised by 28% (the median by which the solid metals' calculated surface energies exceed their liquids' measured surface tensions), and were 0.76 J/m² too high on average, most of all on nitrides, SiC and diamond, and their differences were worse than predicting none (1.04 against 0.54 J/m²). The dipole is unchecked. Where two metals' barriers were calculated to differ by 0.65 eV or more, the measured difference was typically a third of that, so a ranking of metals is the calculation's, and may not hold in real contacts. The 25 electron barriers that were calculated at 0.6 eV or less, with 1.5 eV or more for holes, were 0.5 eV too low on average. About a fifth of the library was added after this comparison: most of its magnets, ordered alloys and semimetals, every crystal of over 24 atoms, and those with Pr, Nd or a noble gas. Eleven electron barriers with those metals, seven of them Cr's, were then 0.77 eV off, or 0.43 without Cr on BN, which was 2.2 eV too low. Three more were stopped unfinished.", "properties": {"electron barrier": {"bar": "missed, with an error in a change of substrate of 0.63 eV, against a bar of 0.40 and 1.31 for predicting no change", "least_change_taken_as_resolved": "0.65 eV"}, "hole barrier": {"bar": "missed, with an error in a change of substrate of 0.80 eV, against a bar of 0.40 and 1.71 for predicting no change", "least_change_taken_as_resolved": "0.8 eV"}}, "failed": {"a barrier's change between two metals on one substrate": "an error of 0.44 eV, against a bar of 0.40 and 0.38 for predicting no change", "work of separation": "an error in a change of 1.04 J/m², against a bar of 0.45 and 0.54 for predicting no change"}}, "warnings": ["Nothing tests whether the two crystals would react, or whether this interface could be grown. Other faces, endings or oxygen contents can give very different values."], "caution": "Some of these results are doubtful; see the notes after them.", "substrate": {"formula": "Cu2CdSiTe4", "space_group": "I-42m", "lattice_lengths_A": [6.119, 6.119, 11.788], "face": "(001)", "cells_in_the_ending": 1, "outer_planes_before_relaxing": "Cu, Te₂ at 1.4 Å, CdSi at 2.9 Å", "hse06_gap_eV": 1.14, "r2scan_rvv10_gap_without_spin_orbit_coupling_eV": 0.75, "spin_orbit_coupling_included": true, "bare_ionisation_energy_eV": 5.15, "bare_electron_affinity_eV": 4.01}, "film": {"formula": "Cs", "space_group": "Im-3m", "lattice_lengths_A": [6.161, 6.161, 6.161], "face": "(100)", "cells_in_the_ending": 1, "outer_planes_before_relaxing": "Cs, Cs at 3.1 Å", "note": "The lattice lengths are the unstrained crystal's, and the bare levels the strained film's.", "bare_work_function_eV": 2.05}, "fit": "1 cell of Cs(100) on 1 of Cu₂CdSiTe₄(001), with [010] along [100], in 37.4 Å² and 36 atoms; the film is strained by −0.7% and −0.7% in the plane and −0.3% along its normal", "values": {"electron_barrier_eV": 1.0, "hole_barrier_eV": 0.14, "work_of_separation_J_per_m2": 1.07, "shortest_distance_across_A": 3.47, "interface_dipole_eV": -2.96}, "standard_errors": {"electron_barrier_eV": 0.2, "hole_barrier_eV": 0.2, "interface_dipole_eV": 0.2}, "definitions": {"electron_barrier_eV": "The substrate's conduction edge less the Fermi level.", "hole_barrier_eV": "The Fermi level less the substrate's valence edge.", "work_of_separation_J_per_m2": "The energy to part the interface into two relaxed slabs, with the film still strained.", "shortest_distance_across_A": "The shortest distance between an atom of the substrate and one of the film.", "interface_dipole_eV": "How far joining raises the film's levels against the substrate's, from where a common vacuum level puts them.", "standard_errors": "Rough allowances for tied endings, a field in a slab, charge in r²SCAN's bands or a semimetal's gap on the k-mesh. They aren't statistical, and leave out the method's own error."}, "search": ["the learned potential PET-MAD, with D3's dispersion, relaxed 32 placings, and has a work of separation of 1.07 J/m² for this one", "Cu₂CdSiTe₄ ends, before relaxing and in one cell of its face, in Cu, Te₂ at 1.4 Å, CdSi at 2.9 Å"], "other_endings": [], "bonding": "shortest distance across 3.47 Å (Cs–Te, the film's atom first); contacts within 1.17 times their covalent radii and 0.7 Å of both atoms' shortest: Cs–Te 21.4 per nm² at 3.47–4.05 Å, Cs–Cu 5.3 per nm² at 3.47–4.04 Å", "structure": {"cell_A": [[6.119, 0.0, 0.0], [0.0, 6.119, 0.0], [0.0, 0.0, 44.8]], "symbols": "Cu Te Te Cd Si Te Te Cu Cu Te Te Cd Si Te Te Cu Cu Te Te Cd Si Te Te Cu Cu Te Te Cd Si Te Te Cu Cs Cs Cs Cs", "substrate_atoms": 32, "positions_from_the_learned_potential_A": [[3.05, 0.03, 6.77], [1.2, 4.6, 6.77], [4.94, 1.54, 6.77], [3.05, 3.06, 8.31], [6.12, 0.0, 8.41], [4.69, 4.71, 9.98], [1.42, 1.41, 9.98], [6.12, 3.06, 11.33], [3.06, 6.12, 11.33], [4.46, 1.65, 12.69], [1.65, 4.46, 12.69], [6.12, 6.12, 14.28], [3.06, 3.06, 14.28], [1.65, 1.65, 15.87], [4.46, 4.46, 15.87], [3.06, 6.12, 17.22], [6.12, 3.06, 17.22], [1.4, 4.71, 18.58], [4.71, 1.4, 18.58], [3.06, 3.06, 20.17], [6.12, 6.12, 20.17], [4.71, 4.71, 21.76], [1.4, 1.4, 21.76], [6.12, 3.06, 23.12], [3.06, 6.12, 23.12], [4.43, 1.63, 24.42], [1.68, 4.53, 24.56], [0.13, 0.26, 26.11], [3.4, 3.27, 26.11], [1.45, 2.35, 27.66], [4.66, 5.82, 28.44], [5.44, 3.77, 27.1], [4.4, 5.34, 38.03], [1.31, 2.29, 34.86], [4.41, 2.68, 30.23], [1.59, 5.42, 30.09]], "relaxed_positions_A": [[3.05, 0.03, 6.77], [1.2, 4.6, 6.77], [4.94, 1.54, 6.77], [3.05, 3.06, 8.31], [6.12, 0.0, 8.41], [4.69, 4.71, 9.98], [1.42, 1.41, 9.98], [6.12, 3.06, 11.33], [3.06, 6.12, 11.33], [4.46, 1.65, 12.69], [1.65, 4.46, 12.69], [6.12, 6.12, 14.28], [3.06, 3.06, 14.28], [1.65, 1.65, 15.87], [4.46, 4.46, 15.87], [3.06, 6.12, 17.22], [6.12, 3.06, 17.22], [1.4, 4.71, 18.58], [4.71, 1.4, 18.58], [3.06, 3.06, 20.17], [6.12, 6.12, 20.17], [4.71, 4.71, 21.76], [1.4, 1.4, 21.76], [6.12, 3.06, 23.12], [3.06, 6.12, 23.12], [4.43, 1.62, 24.42], [1.7, 4.52, 24.57], [0.16, 0.28, 26.11], [3.43, 3.27, 26.13], [1.44, 2.38, 27.68], [4.65, 5.87, 28.44], [5.45, 3.84, 27.1], [4.39, 5.32, 38.02], [1.3, 2.26, 34.85], [4.42, 2.72, 30.22], [1.58, 5.45, 30.06]], "largest_force_eV_per_A": 0.03}, "notes_on_the_results": {"known_limit": "An outer plane is only partly filled on Cu₂CdSiTe₄(001) (which keeps Cu of a plane of Cu₂). Such a face's bare levels may be far from a real surface's, and so may the line-up where the crystals hardly bond. Against measurements of liquid metals on crystals with a gap, this method's works of separation did worse than predicting no change. They are those of ideal, clean faces, and can be many times the measured ones, above all on diamond, SiC and nitrides. Our DFT code often warns that a k-mesh, which is shifted off Γ, lacks the crystal's symmetry. For 107 bulk crystals with that warning, the HSE06 gaps were within 0.1 eV of VASP's. Its effect on the slabs is untested. ", "warnings": ["The Fermi level has reached r²SCAN's own valence band, whose carriers hold it back, so the barriers are less sure. The edges are read just behind the relaxed atoms.", "The joined cell has rearranged, moving an atom of Cu in Cu₂CdSiTe₄ by 2.2 Å and an atom of Cs in Cs by 3.3 Å, and another search could end elsewhere.", "Alone, the slab of Cu₂CdSiTe₄ has rearranged, moving an atom of Cu by 2.4 Å. Its bare levels are that slab's, and the work is measured against it."]}, "run_times": ["structure search with the learned potential PET-MAD and D3 (36 atoms): 145 s on 16 vCPUs (AMD EPYC).", "r²SCAN+rVV10 potentials and edges of a bulk crystal in our DFT code (8 atoms): 8 s on 16 vCPUs (AMD EPYC).", "HSE06 band edges of a bulk crystal in our DFT code (8 atoms): 15 s on 16 vCPUs (AMD EPYC).", "r²SCAN+rVV10 relaxation of a slab in our DFT code, 2 runs (4 to 36 atoms): 15 to 968 s each on 16 vCPUs (AMD EPYC, Intel Xeon).", "r²SCAN+rVV10 single point of a slab in our DFT code, 2 runs (4 to 36 atoms): 23 to 870 s each on 16 vCPUs (Intel Xeon).", "r²SCAN+rVV10 relaxation of a slab in our DFT code (32 atoms): 80 s on 16 vCPUs (Intel Xeon).", "r²SCAN+rVV10 single point of a slab in our DFT code (32 atoms): 69 s on 16 vCPUs (Intel Xeon)."]}